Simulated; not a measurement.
{"series": "Ions by the loss of H from InHₙ(AsH3), in the gas", "what_changes": "the number of H ligands, n", "about": "These values are gathered from the members' own records, and the series may have further members that aren't given here. A pair of members is compared in the methods that have both. The methods disagree on it if two put it in opposite orders, each by more than any stated margin, and it's otherwise too close to tell if one is within that margin. Signs are counted likewise. A percentage is null where the mean size is within the margin. Agreement between methods doesn't show that they're right.", "quantities": [{"quantity": "the threshold at 0 K of dissociative attachment, with the electron on what is lost, in eV", "methods_and_checks": ["A threshold is the least energy that an electron has to bring for the parts at rest, with no barrier or resonance calculated, and a negative one means that the step gives out energy. Single points in PySCF, in a triple-zeta basis with diffuse functions (quadruple zeta for CCSD(T)), on ωB97X-D3(BJ) structures, with a shared spin–orbit shift and, unless the value is vertical, zero-point energy. A member may never have been made. Each ion has the lowest form that any start reached. Other isomers weren't searched for, and may lie lower. Thresholds of attachment aren't checked against measurements."], "members": [{"member": "e⁻ + InH2(AsH3) → InH(AsH3) + H⁻", "ωB97M-V": 0.79, "PBE0-D3(BJ)": 0.93, "r²SCAN-D4": 0.98, "B2GP-PLYP-D3(BJ)": 0.9, "CCSD(T)": 0.76}, {"member": "e⁻ + InH3(AsH3) → InH2(AsH3) + H⁻", "ωB97M-V": 2.36, "PBE0-D3(BJ)": 2.37, "r²SCAN-D4": 2.29, "B2GP-PLYP-D3(BJ)": 2.51, "CCSD(T)": 2.37}], "agreement": {"margin": 0.05, "all methods": {"on_each_member's_sign": {"agree": 2, "disagree": 0}, "on_each_pair's_order": {"agree": 1, "disagree": 0}}, "PBE0-D3(BJ) against ωB97M-V": {"on_each_member's_sign": {"agree": 2, "disagree": 0}, "on_each_pair's_order": {"agree": 1, "disagree": 0}, "mean_difference": 0.075, "mean_absolute_difference_as_percent_of_the_mean_size": 4.8, "mean_absolute_difference_in_changes_between_members_as_percent_of_their_mean_size": 8.3}, "r²SCAN-D4 against ωB97M-V": {"on_each_member's_sign": {"agree": 2, "disagree": 0}, "on_each_pair's_order": {"agree": 1, "disagree": 0}, "mean_difference": 0.06, "mean_absolute_difference_as_percent_of_the_mean_size": 8.3, "mean_absolute_difference_in_changes_between_members_as_percent_of_their_mean_size": 16.6}, "B2GP-PLYP-D3(BJ) against ωB97M-V": {"on_each_member's_sign": {"agree": 2, "disagree": 0}, "on_each_pair's_order": {"agree": 1, "disagree": 0}, "mean_difference": 0.13, "mean_absolute_difference_as_percent_of_the_mean_size": 8.3, "mean_absolute_difference_in_changes_between_members_as_percent_of_their_mean_size": 2.5}, "CCSD(T) against ωB97M-V": {"on_each_member's_sign": {"agree": 2, "disagree": 0}, "on_each_pair's_order": {"agree": 1, "disagree": 0}, "mean_difference": -0.01, "mean_absolute_difference_as_percent_of_the_mean_size": 1.3, "mean_absolute_difference_in_changes_between_members_as_percent_of_their_mean_size": 2.5}}}]}